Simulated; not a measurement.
{"material": "P-3m1 NiTe₂(0001) on F-43m BAs(110)", "family": "metals on semiconductors and insulators", "design": {"substrate": "BAs", "film": "NiTe2", "fit": 1}, "method": "One abrupt interface between two stoichiometric slabs in vacuum, at 0 K, with the film strained to the substrate. Indices are on the axes of each space group's standard setting. Each crystal was relaxed beforehand in r²SCAN+rVV10 in VASP. The learned potential PET-MAD ranked its faces and endings, and with D3 chose the arrangement, and but for magnetic metals and some other magnets set the film's thinning and inner displacements and each slab's far face, which DFT holds as they are. r²SCAN+rVV10 in our DFT code (PAW, 480 eV, dipole correction) relaxed up to 6 Å on each side of the interface, and the same atoms of each slab alone, for up to three pairs of endings. The values are those of the pair with the highest work of separation less the cost of its two cuts, which is the potential's less what the bare slabs gain in DFT. Band edges are those of the unstrained bulk crystals in HSE06, plus any spin–orbit shift from r²SCAN in VASP, lined up by the atoms' potentials in each slab's middle, and followed to the interface along any field there.", "check_against_measurements": {"summary": "The barriers were compared with published measurements on 249 pairs, whatever face was measured and with a pair's two barriers related by its measured gap, and were 0.45 eV off for electrons and 0.53 for holes (root mean square), with the largest misses on wide gaps. Their differences between two substrates under one metal beat predicting none, though for electrons only narrowly without the gaps of over 5 eV, but those between two metals on one substrate didn't: they were 0.44 eV off against 0.38, though 70% of those measured at 0.2 eV or more had the right sign. The works were compared with those of 62 pairs, mostly from liquid drops on ceramics or glass and then raised by 28% (the median by which the solid metals' calculated surface energies exceed their liquids' measured surface tensions), and were 0.76 J/m² too high on average, most of all on nitrides, SiC and diamond, and their differences were worse than predicting none (1.04 against 0.54 J/m²). The dipole is unchecked. Where two metals' barriers were calculated to differ by 0.65 eV or more, the measured difference was typically a third of that, so a ranking of metals is the calculation's, and may not hold in real contacts. The 25 electron barriers that were calculated at 0.6 eV or less, with 1.5 eV or more for holes, were 0.5 eV too low on average. About a fifth of the library was added after this comparison: most of its magnets, ordered alloys and semimetals, every crystal of over 24 atoms, and those with Pr, Nd or a noble gas. Eleven electron barriers with those metals, seven of them Cr's, were then 0.77 eV off, or 0.43 without Cr on BN, which was 2.2 eV too low. Three more were stopped unfinished.", "properties": {"electron barrier": {"bar": "missed, with an error in a change of substrate of 0.63 eV, against a bar of 0.40 and 1.31 for predicting no change", "least_change_taken_as_resolved": "0.65 eV"}, "hole barrier": {"bar": "missed, with an error in a change of substrate of 0.80 eV, against a bar of 0.40 and 1.71 for predicting no change", "least_change_taken_as_resolved": "0.8 eV"}}, "failed": {"a barrier's change between two metals on one substrate": "an error of 0.44 eV, against a bar of 0.40 and 0.38 for predicting no change", "work of separation": "an error in a change of 1.04 J/m², against a bar of 0.45 and 0.54 for predicting no change"}}, "known_limit": "Against measurements of liquid metals on crystals with a gap, this method's works of separation did worse than predicting no change. They are those of ideal, clean faces, and can be many times the measured ones, above all on diamond, SiC and nitrides. Our DFT code often warns that a k-mesh, which is shifted off Γ, lacks the crystal's symmetry. For 107 bulk crystals with that warning, the HSE06 gaps were within 0.1 eV of VASP's. Its effect on the slabs is untested.", "warnings": ["Nothing tests how far the two crystals would react in time, or whether this interface could be grown. Other faces, endings or oxygen contents can give very different values."], "caution": "Some of these results are doubtful; see the notes after them.", "substrate": {"formula": "BAs", "space_group": "F-43m", "lattice_lengths_A": [4.78, 4.78, 4.78], "face": "(110)", "cells_in_the_ending": 1, "outer_planes_before_relaxing": "BAs, BAs at 1.7 Å", "on_the_relaxed_bare_face": "each element's outermost atom lies at a depth of 0.0 Å for As and 0.5 Å for B", "hse06_gap_eV": 1.75, "r2scan_rvv10_gap_without_spin_orbit_coupling_eV": 1.34, "spin_orbit_coupling_included": true, "bare_ionisation_energy_eV": 5.45, "bare_electron_affinity_eV": 3.69}, "film": {"formula": "NiTe2", "space_group": "P-3m1", "lattice_lengths_A": [3.849, 3.849, 5.288], "face": "(0001)", "cells_in_the_ending": 1, "outer_planes_before_relaxing": "Te, Ni at 1.3 Å, Te at 2.6 Å", "on_the_relaxed_bare_face": "each element's outermost atom lies at a depth of 0.0 Å for Te and 1.3 Å for Ni", "note": "The lattice lengths are the unstrained crystal's, and the bare levels the strained film's.", "bare_work_function_eV": 4.68}, "fit": "5 cells of NiTe₂(0001) on 4 of BAs(110), with [1-100] along [1-10], in 64.6 Å² and 157 atoms; the film is strained by +1.4% and −0.6% in the plane and −0.4% along its normal", "values": {"electron_barrier_eV": 1.31, "hole_barrier_eV": 0.44, "work_of_separation_J_per_m2": 0.59, "shortest_distance_across_A": 2.36, "interface_dipole_eV": -0.33}, "standard_errors": {}, "definitions": {"electron_barrier_eV": "The substrate's conduction edge less the Fermi level.", "hole_barrier_eV": "The Fermi level less the substrate's valence edge.", "work_of_separation_J_per_m2": "The energy to part the interface into two relaxed slabs, with the film still strained.", "shortest_distance_across_A": "The shortest distance between an atom of the substrate and one of the film.", "interface_dipole_eV": "How far joining raises the film's levels against the substrate's, from where a common vacuum level puts them."}, "search": ["the learned potential PET-MAD, with D3's dispersion, relaxed 32 placings, and has a work of separation of 0.60 J/m² for this one", "BAs ends, before relaxing and in one cell of its face, in BAs, BAs at 1.7 Å", "NiTe₂ ends, before relaxing and in one cell of its face, in Te, Ni at 1.3 Å, Te at 2.6 Å"], "other_endings": [], "bonding": "shortest distance across 2.36 Å (Te–B, the film's atom first); contacts within 1.17 times their covalent radii and 0.7 Å of both atoms' shortest: Te–B 4.6 per nm² at 2.36–2.40 Å", "structure": {"cell_A": [[-6.761, 0.0, 0.0], [-3.38, -9.561, 0.0], [0.0, 0.0, 51.2]], "symbols": "B As B As B As B As B As B As B As B As B As B As B As B As B As B As B As B As B As B As B As B As B As B As B As B As B As B As B As B As B As B As B As B As B As B As B As B As B As B As B As B As B As B As B As B As B As B As B As B As B As B As B As B As B As B As B As B As Te Ni Te Te Ni Te Te Ni Te Te Ni Te Te Ni Te Te Ni Te Te Ni Te Te Ni Te Te Ni Te Te Ni Te Te Ni Te Te Ni Te Te Ni Te Te Ni Te Te Ni Te", "substrate_atoms": 112, "positions_from_the_learned_potential_A": [[-5.07, -2.66, 7.29], [-6.76, -3.66, 6.76], [-6.76, -0.0, 8.59], [-5.07, -1.17, 8.6], [-5.07, -2.4, 10.31], [-6.76, -3.59, 10.29], [-6.76, -4.78, 11.98], [-5.07, -1.2, 11.98], [-5.07, -2.39, 13.67], [-6.76, -3.59, 13.67], [-6.76, -4.78, 15.36], [-5.07, -1.2, 15.36], [-5.07, -2.39, 17.05], [-6.76, -3.59, 17.05], [-6.76, -0.0, 18.74], [-5.07, -1.2, 18.74], [-5.07, -2.39, 20.43], [-6.76, -3.59, 20.43], [-6.76, -4.78, 22.12], [-5.07, -1.2, 22.12], [-5.07, -2.39, 23.81], [-6.76, -3.59, 23.81], [-6.76, -4.78, 25.52], [-5.08, -1.19, 25.49], [-5.07, -2.39, 27.16], [-6.76, -3.57, 27.23], [-6.77, -4.81, 28.87], [-4.98, -1.26, 28.87], [-1.69, -2.66, 7.29], [-3.38, -3.66, 6.76], [-3.38, -0.0, 8.59], [-1.69, -1.17, 8.6], [-1.69, -2.4, 10.31], [-3.38, -3.59, 10.29], [-3.38, -4.78, 11.98], [-1.69, -1.2, 11.98], [-1.69, -2.39, 13.67], [-3.38, -3.59, 13.67], [-3.38, -4.78, 15.36], [-1.69, -1.2, 15.36], [-1.69, -2.39, 17.05], [-3.38, -3.59, 17.05], [-3.38, -0.0, 18.74], [-1.69, -1.2, 18.74], [-1.69, -2.39, 20.43], [-3.38, -3.59, 20.43], [-3.38, -4.78, 22.12], [-1.69, -1.2, 22.12], [-1.69, -2.39, 23.81], [-3.38, -3.59, 23.81], [-3.38, -4.8, 25.47], [-1.69, -1.19, 25.49], [-1.69, -2.4, 27.15], [-3.39, -3.55, 27.14], [-3.41, -5.0, 28.48], [-1.73, -1.22, 28.81], [-5.07, -7.44, 7.29], [-6.76, -8.44, 6.76], [-6.76, -4.79, 8.59], [-5.07, -5.95, 8.6], [-5.07, -7.18, 10.31], [-6.76, -8.37, 10.29], [-3.38, 0.0, 11.98], [-5.07, -5.98, 11.98], [-5.07, -7.17, 13.67], [-6.76, -8.37, 13.67], [-3.38, 0.0, 15.36], [-5.07, -5.98, 15.36], [-5.07, -7.17, 17.05], [-6.76, -8.37, 17.05], [-6.76, -4.78, 18.74], [-5.07, -5.98, 18.74], [-5.07, -7.17, 20.43], [-6.76, -8.37, 20.43], [-3.38, 0.0, 22.12], [-5.07, -5.98, 22.12], [-5.07, -7.17, 23.81], [-6.76, -8.37, 23.81], [-3.38, -0.0, 25.49], [-5.07, -5.98, 25.49], [-5.07, -7.19, 27.16], [-6.76, -8.35, 27.16], [-6.73, -9.52, 28.81], [-5.1, -6.02, 28.87], [-8.45, -7.44, 7.29], [-3.38, -8.44, 6.76], [-3.38, -4.79, 8.59], [-8.45, -5.95, 8.6], [-8.45, -7.18, 10.31], [-3.38, -8.37, 10.29], [0.0, 0.0, 11.98], [-8.45, -5.98, 11.98], [-8.45, -7.17, 13.67], [-3.38, -8.37, 13.67], [0.0, 0.0, 15.36], [-8.45, -5.98, 15.36], [-8.45, -7.17, 17.05], [-3.38, -8.37, 17.05], [-3.38, -4.78, 18.74], [-8.45, -5.98, 18.74], [-8.45, -7.17, 20.43], [-3.38, -8.37, 20.43], [0.0, 0.0, 22.12], [-8.45, -5.98, 22.12], [-8.45, -7.17, 23.81], [-3.38, -8.37, 23.81], [-3.38, -9.56, 25.53], [-8.45, -5.98, 25.49], [-8.45, -7.2, 27.16], [-3.38, -8.38, 27.27], [-6.72, -0.18, 28.88], [-8.47, -5.99, 28.84], [-5.6, -2.06, 44.44], [-4.46, -0.15, 43.12], [-6.7, -0.15, 41.85], [-5.53, -2.05, 39.12], [-4.4, -0.14, 37.83], [-6.65, -0.14, 36.53], [-5.46, -2.03, 33.8], [-4.29, -0.17, 32.43], [-6.58, -0.02, 31.24], [-2.22, -3.97, 44.44], [-1.08, -2.06, 43.12], [-3.32, -2.06, 41.85], [-2.15, -3.96, 39.12], [-1.02, -2.05, 37.83], [-3.26, -2.05, 36.53], [-2.14, -3.86, 33.86], [-0.96, -2.04, 32.48], [-3.17, -2.17, 31.22], [-8.98, -7.79, 44.44], [-7.84, -5.88, 43.12], [-3.32, -5.88, 41.85], [-8.91, -7.79, 39.12], [-7.78, -5.88, 37.83], [-3.26, -5.88, 36.53], [-8.74, -7.78, 33.8], [-7.73, -5.79, 32.64], [-3.15, -5.92, 31.44], [-5.6, -5.88, 44.44], [-4.46, -3.97, 43.12], [-6.7, -3.97, 41.85], [-5.53, -5.88, 39.12], [-4.4, -3.96, 37.83], [-6.65, -3.96, 36.53], [-5.49, -5.96, 33.8], [-4.36, -3.99, 32.57], [-6.62, -4.0, 31.14], [-2.22, -0.14, 44.44], [-4.46, -7.79, 43.12], [-6.7, -7.79, 41.85], [-2.15, -0.14, 39.12], [-4.4, -7.79, 37.83], [-6.65, -7.79, 36.53], [-2.11, -0.15, 33.8], [-4.35, -7.83, 32.55], [-6.54, -8.14, 30.76]], "relaxed_positions_A": [[-5.07, -2.66, 7.29], [-6.76, -3.66, 6.76], [-6.76, -0.0, 8.59], [-5.07, -1.17, 8.6], [-5.07, -2.4, 10.31], [-6.76, -3.59, 10.29], [-6.76, -4.78, 11.98], [-5.07, -1.2, 11.98], [-5.07, -2.39, 13.67], [-6.76, -3.59, 13.67], [-6.76, -4.78, 15.36], [-5.07, -1.2, 15.36], [-5.07, -2.39, 17.05], [-6.76, -3.59, 17.05], [-6.76, 0.0, 18.74], [-5.07, -1.2, 18.74], [-5.07, -2.39, 20.43], [-6.76, -3.59, 20.43], [-6.76, -4.78, 22.12], [-5.07, -1.2, 22.12], [-5.07, -2.39, 23.81], [-6.76, -3.59, 23.81], [-6.75, -4.78, 25.53], [-5.07, -1.19, 25.5], [-5.05, -2.38, 27.17], [-6.75, -3.56, 27.23], [-6.76, -4.81, 28.88], [-4.97, -1.25, 28.89], [-1.69, -2.66, 7.29], [-3.38, -3.66, 6.76], [-3.38, -0.0, 8.59], [-1.69, -1.17, 8.6], [-1.69, -2.4, 10.31], [-3.38, -3.59, 10.29], [-3.38, -4.78, 11.98], [-1.69, -1.2, 11.98], [-1.69, -2.39, 13.67], [-3.38, -3.59, 13.67], [-3.38, -4.78, 15.36], [-1.69, -1.2, 15.36], [-1.69, -2.39, 17.05], [-3.38, -3.59, 17.05], [-3.38, 0.0, 18.74], [-1.69, -1.2, 18.74], [-1.69, -2.39, 20.43], [-3.38, -3.59, 20.43], [-3.38, -4.78, 22.12], [-1.69, -1.2, 22.12], [-1.69, -2.39, 23.81], [-3.38, -3.59, 23.81], [-3.37, -4.8, 25.48], [-1.68, -1.19, 25.49], [-1.68, -2.39, 27.16], [-3.37, -3.54, 27.13], [-3.38, -5.01, 28.46], [-1.72, -1.23, 28.85], [-5.07, -7.44, 7.29], [-6.76, -8.44, 6.76], [-6.76, -4.79, 8.59], [-5.07, -5.95, 8.6], [-5.07, -7.18, 10.31], [-6.76, -8.37, 10.29], [-3.38, 0.0, 11.98], [-5.07, -5.98, 11.98], [-5.07, -7.17, 13.67], [-6.76, -8.37, 13.67], [-3.38, 0.0, 15.36], [-5.07, -5.98, 15.36], [-5.07, -7.17, 17.05], [-6.76, -8.37, 17.05], [-6.76, -4.78, 18.74], [-5.07, -5.98, 18.74], [-5.07, -7.17, 20.43], [-6.76, -8.37, 20.43], [-3.38, 0.0, 22.12], [-5.07, -5.98, 22.12], [-5.07, -7.17, 23.81], [-6.76, -8.37, 23.81], [-3.37, -0.01, 25.5], [-5.06, -5.98, 25.5], [-5.06, -7.19, 27.17], [-6.75, -8.36, 27.17], [-6.71, -9.51, 28.85], [-5.08, -6.01, 28.89], [-8.45, -7.44, 7.29], [-3.38, -8.44, 6.76], [-3.38, -4.79, 8.59], [-8.45, -5.95, 8.6], [-8.45, -7.18, 10.31], [-3.38, -8.37, 10.29], [0.0, 0.0, 11.98], [-8.45, -5.98, 11.98], [-8.45, -7.17, 13.67], [-3.38, -8.37, 13.67], [0.0, 0.0, 15.36], [-8.45, -5.98, 15.36], [-8.45, -7.17, 17.05], [-3.38, -8.37, 17.05], [-3.38, -4.78, 18.74], [-8.45, -5.98, 18.74], [-8.45, -7.17, 20.43], [-3.38, -8.37, 20.43], [0.0, 0.0, 22.12], [-8.45, -5.98, 22.12], [-8.45, -7.17, 23.81], [-3.38, -8.37, 23.81], [-3.37, -9.56, 25.53], [-8.45, -5.98, 25.5], [-8.44, -7.2, 27.17], [-3.37, -8.39, 27.27], [-6.72, -0.17, 28.91], [-8.44, -6.01, 28.86], [-5.66, -2.02, 44.41], [-4.52, -0.11, 43.09], [-6.76, -0.11, 41.82], [-5.59, -2.02, 39.09], [-4.46, -0.11, 37.8], [-6.7, -0.11, 36.5], [-5.52, -2.04, 33.85], [-4.36, -0.17, 32.48], [-6.64, -0.02, 31.27], [-2.28, -3.93, 44.41], [-1.14, -2.02, 43.09], [-3.38, -2.02, 41.82], [-2.21, -3.93, 39.09], [-1.08, -2.02, 37.8], [-3.32, -2.02, 36.5], [-2.21, -3.85, 33.93], [-1.02, -2.02, 32.55], [-3.24, -2.16, 31.29], [-9.04, -7.76, 44.41], [-7.9, -5.85, 43.09], [-3.38, -5.85, 41.82], [-8.97, -7.75, 39.09], [-7.84, -5.84, 37.8], [-3.32, -5.84, 36.5], [-8.82, -7.76, 33.84], [-7.81, -5.77, 32.66], [-3.24, -5.9, 31.47], [-5.66, -5.85, 44.41], [-4.52, -3.94, 43.09], [-6.76, -3.94, 41.82], [-5.59, -5.84, 39.09], [-4.46, -3.93, 37.8], [-6.7, -3.93, 36.5], [-5.59, -5.95, 33.83], [-4.45, -3.99, 32.6], [-6.68, -3.99, 31.13], [-2.28, -0.11, 44.41], [-4.52, -7.76, 43.09], [-6.76, -7.76, 41.82], [-2.21, -0.11, 39.09], [-4.46, -7.75, 37.8], [-6.7, -7.76, 36.5], [-2.18, -0.13, 33.86], [-4.43, -7.82, 32.56], [-6.6, -8.14, 30.76]], "largest_force_eV_per_A": 0.019}, "notes_on_the_results": {"warnings": ["Alone, the slab of BAs has states deep in its gap, as a face that isn't fully reconstructed does. Its bare levels, the dipole and the work may therefore be far from a real surface's, and so may the line-up where the crystals hardly bond."]}, "run_times": ["structure search with the learned potential PET-MAD and D3 (157 atoms): 317 s on 16 vCPUs (AMD EPYC).", "r²SCAN+rVV10 potentials and edges of a bulk crystal in our DFT code (2 atoms): 4 s on 16 vCPUs (AMD EPYC).", "HSE06 band edges of a bulk crystal in our DFT code (2 atoms): 8 s on 16 vCPUs (Intel Xeon).", "r²SCAN+rVV10 relaxation of a slab in our DFT code, 3 runs (45 to 157 atoms): 136 to 922 s each on 16 vCPUs (Intel Xeon).", "r²SCAN+rVV10 single point of a slab in our DFT code, 3 runs (45 to 157 atoms): 107 to 639 s each on 16 vCPUs (AMD EPYC, Intel Xeon)."]}